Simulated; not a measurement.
{"material": "amorphous Al₅₀Si₅₀ oxynitride with 27% N", "family": "silicate, aluminate and oxynitride glasses", "design": {"Al": 50, "Mg": 0, "Sr": 0, "La": 0, "Y": 0, "Sc": 0, "Ta": 0, "Ti": 0, "nitrogen": 27}, "nominal_atomic_percent": {"Al": 19.67, "Si": 19.67, "O": 44.28, "N": 16.38}, "method": "One small cell of this glass, which a learned potential quenched from the melt. r²SCAN in the DFT code relaxed the atoms without spin, in a cell whose volume the potential had set, and HSE06 was run on the result. A gap lies between a cell's highest filled and lowest empty levels at Γ, so tail and defect states count. The formation energy is from the elements' crystals and O₂ and N₂ molecules, with no correction. The quench is many orders of magnitude faster than any real melt's, and the glass has no hydrogen or pores, so a deposited film may be denser or lighter. This composition may crystallise, unmix or lose nitrogen when it is really melted.", "check_against_measurements": "None of these values has been checked against measurements.", "atoms_in_the_cell": {"Al": 15, "N": 13, "O": 35, "Si": 16}, "shows_crystalline_order": false, "formation_energy_ev_per_atom": -2.426, "r2scan_gap_ev": 3.497, "hse06_gap_ev": 4.438, "relaxation": {"converged": true, "steps": 7, "energy_change_ev": -0.1, "largest_force_left_ev_per_angstrom": 0.04}, "structure_from_the_learned_potential": {"cubic_cell_side_angstrom": 9.874, "positions_angstrom": {"Al": [[0.083, 2.695, 5.649], [8.377, 0.242, 9.662], [8.499, 5.482, 7.037], [1.361, 0.264, 0.58], [7.458, 2.21, 4.557], [5.952, 4.895, 4.888], [9.328, 1.431, 2.629], [8.965, 3.64, 9.687], [5.774, 7.534, 7.573], [1.04, 0.149, 7.823], [3.534, 9.15, 2.786], [3.095, 8.138, 8.61], [2.225, 3.062, 9.121], [1.04, 5.919, 9.203], [9.534, 5.489, 2.367]], "N": [[9.181, 8.105, 5.776], [6.733, 8.159, 4.125], [8.517, 4.301, 1.416], [4.812, 8.111, 9.001], [4.177, 9.243, 4.517], [8.315, 6.57, 3.168], [5.991, 6.881, 1.307], [4.672, 3.737, 5.519], [3.544, 1.545, 6.133], [1.154, 5.547, 3.512], [9.289, 9.316, 8.306], [3.39, 3.832, 7.917], [1.761, 3.299, 5.158]], "O": [[7.583, 1.951, 2.236], [2.571, 9.133, 7.146], [3.467, 5.474, 1.745], [2.499, 0.524, 1.921], [4.86, 9.238, 1.697], [9.141, 2.428, 4.149], [5.813, 2.473, 7.785], [7.402, 5.861, 5.594], [5.916, 8.88, 6.51], [9.326, 9.861, 3.698], [8.183, 2.026, 9.074], [8.029, 2.574, 6.321], [0.918, 2.434, 2.212], [2.536, 7.775, 2.516], [3.033, 2.876, 0.755], [3.535, 2.446, 3.309], [2.396, 5.772, 6.008], [9.569, 0.473, 1.066], [1.738, 9.456, 4.814], [4.853, 6.108, 6.975], [7.021, 9.207, 0.239], [0.927, 6.145, 1.095], [2.614, 6.36, 8.481], [7.507, 7.082, 7.744], [0.733, 4.13, 9.15], [7.936, 4.257, 8.223], [5.794, 4.096, 1.519], [9.763, 4.647, 5.99], [1.493, 1.425, 8.974], [1.78, 8.761, 9.52], [0.303, 0.916, 6.259], [6.902, 3.754, 3.842], [5.501, 5.879, 3.452], [9.758, 6.518, 7.992], [6.413, 0.922, 4.786]], "Si": [[3.101, 9.812, 5.678], [5.638, 8.452, 0.545], [4.418, 2.821, 6.979], [8.912, 7.939, 7.536], [1.332, 4.927, 5.089], [3.394, 5.428, 7.271], [5.814, 9.325, 4.968], [3.33, 2.79, 4.884], [8.074, 7.25, 4.732], [5.07, 5.518, 1.831], [7.389, 2.726, 7.787], [0.142, 9.538, 5.085], [2.493, 2.2, 2.088], [6.72, 7.083, 2.828], [2.128, 6.272, 2.315], [7.213, 3.531, 2.176]]}}, "structure_relaxed_by_dft": {"cubic_cell_side_angstrom": 9.874, "positions_angstrom": {"Al": [[0.08, 2.681, 5.641], [8.367, 0.231, 9.682], [8.5, 5.487, 7.017], [1.362, 0.234, 0.585], [7.458, 2.176, 4.492], [5.944, 4.893, 4.882], [9.349, 1.438, 2.632], [8.965, 3.653, 9.677], [5.763, 7.553, 7.574], [1.044, 0.147, 7.825], [3.527, 9.145, 2.789], [3.095, 8.134, 8.607], [2.246, 3.063, 9.133], [1.044, 5.94, 9.202], [9.524, 5.471, 2.376]], "N": [[9.181, 8.108, 5.786], [6.755, 8.192, 4.11], [8.517, 4.273, 1.416], [4.806, 8.133, 8.997], [4.178, 9.213, 4.516], [8.323, 6.574, 3.173], [5.99, 6.884, 1.316], [4.663, 3.734, 5.51], [3.565, 1.528, 6.119], [1.156, 5.535, 3.519], [9.28, 9.332, 8.317], [3.405, 3.811, 7.91], [1.759, 3.29, 5.17]], "O": [[7.557, 1.945, 2.306], [2.559, 9.121, 7.135], [3.465, 5.495, 1.772], [2.51, 0.533, 1.898], [4.859, 9.23, 1.712], [9.151, 2.43, 4.142], [5.83, 2.452, 7.772], [7.39, 5.881, 5.59], [5.913, 8.897, 6.516], [9.305, 9.857, 3.703], [8.188, 2.036, 9.072], [8.059, 2.55, 6.311], [0.924, 2.436, 2.198], [2.494, 7.794, 2.502], [3.048, 2.907, 0.767], [3.527, 2.432, 3.316], [2.4, 5.763, 6.011], [9.568, 0.473, 1.069], [1.744, 9.475, 4.774], [4.836, 6.131, 6.981], [7.022, 9.197, 0.261], [0.926, 6.143, 1.097], [2.622, 6.345, 8.483], [7.504, 7.092, 7.752], [0.741, 4.139, 9.145], [7.935, 4.256, 8.204], [5.776, 4.092, 1.548], [9.756, 4.664, 5.968], [1.52, 1.416, 8.98], [1.755, 8.741, 9.496], [0.318, 0.903, 6.26], [6.918, 3.772, 3.851], [5.507, 5.899, 3.469], [9.757, 6.528, 7.991], [6.383, 0.937, 4.8]], "Si": [[3.105, 9.793, 5.668], [5.622, 8.45, 0.543], [4.436, 2.805, 6.961], [8.893, 7.958, 7.544], [1.337, 4.921, 5.099], [3.402, 5.411, 7.269], [5.808, 9.329, 4.969], [3.329, 2.77, 4.883], [8.079, 7.277, 4.722], [5.069, 5.525, 1.86], [7.405, 2.716, 7.768], [0.147, 9.539, 5.072], [2.5, 2.203, 2.084], [6.726, 7.09, 2.831], [2.115, 6.283, 2.329], [7.197, 3.532, 2.19]]}}, "run_times": ["a learned potential's quench at 7 K/ps in LAMMPS, 4 melts to a run, 4 runs (399 atoms): 4,058 to 4,537 s each on 4 vCPUs (AMD EPYC).", "a learned potential's quench of 6 small cells in LAMMPS (79 atoms): 208 s on 4 vCPUs (AMD EPYC).", "r²SCAN relaxation, 6 runs (79 to 81 atoms): 18 to 45 s each on 16 vCPUs (Intel Xeon).", "r²SCAN single point, 6 runs (79 to 81 atoms): 7 to 14 s each on 16 vCPUs (Intel Xeon).", "HSE06 single point, 6 runs (79 to 81 atoms): 21 to 33 s each on 16 vCPUs (Intel Xeon)."]}